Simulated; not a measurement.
{"series": "Selective deposition: ZrCp(NMe₂)₃ [(cyclopentadienyl)tris(dimethylamido)zirconium] on a layer of BuSH [butanethiol] on each surface", "what_changes": "the surface", "about": "These values are gathered from the members' own records, and the series may have further members that aren't given here. A pair of members is compared in the methods that have both. The methods disagree on it if two put it in opposite orders, each by more than any stated margin, and it's otherwise too close to tell if one is within that margin. Signs are counted likewise. A percentage is null where the mean size is within the margin. Agreement between methods doesn't show that they're right.", "quantities": [{"quantity": "the whole precursor's adsorption energy on the full layer, in eV", "methods_and_checks": ["Plane-wave PAW DFT on slabs in the DFT code. Learned potentials proposed the structures, r²SCAN+rVV10 converged them, and any other method is a single point on those. Energies have no zero-point terms. Each member has the fastest of its searched reactions, by transition-state theory at 250 °C and 10 Pa, so the sort can change along the series. A product can fall back until its by-product leaves, or until a further step uses it up, which is assumed to take a second. An H atom that splits off an arriving molecule on a metal is assumed not to return. The layer is one packing in a small periodic cell, on an ideal slab, and a missing molecule repeats in every cell. A real layer has a range of gaps, and boundaries and dirt, and can spread aside to make room. A co-reactant can also change it, as by hydrolysing a silane's remaining ligands. So these numbers don't say whether a real film grows. No barrier in a layer has been checked against a measurement. Forty cases on layers were searched again, from another seed and with twice the effort. In r²SCAN+rVV10, 76 bound states moved by 0.06 eV on average (5% of the binding), and three were lower by 0.2 to 0.9 eV. 126 reactions' tops moved by 0.15 eV (13% of their mean distance from the gas's level): 12 were lower by 0.2 to 1.3 eV, and 14 higher by 0.2 to 1.0. So the fastest rate at 250 °C moved over a hundredfold on 17 of 75 faces. Both searches share their potentials and their rules for sites, and can miss the same path. These are calculated steps on ideal slabs, and no forecast of whether or where a film grows, even where the methods agree. A rule that we built on such steps called 22 of 50 published cases of selective deposition rightly (44%), where always saying “no selectivity” gets 25."], "members": [{"member": "amorphous HfO₂ with 6.7 OH per nm²", "r²SCAN+rVV10": -0.81, "rev-vdW-DF2": -0.68, "optB88-vdW": -1.1, "HSE06-D3(BJ)": -0.83, "ωB97M-V": -1.0}]}, {"quantity": "the energy of the fastest reaction's top on the full layer, from the reactants, in eV", "methods_and_checks": ["Plane-wave PAW DFT on slabs in the DFT code. Learned potentials proposed the structures, r²SCAN+rVV10 converged them, and any other method is a single point on those. Energies have no zero-point terms. Each member has the fastest of its searched reactions, by transition-state theory at 250 °C and 10 Pa, so the sort can change along the series. A product can fall back until its by-product leaves, or until a further step uses it up, which is assumed to take a second. An H atom that splits off an arriving molecule on a metal is assumed not to return. The layer is one packing in a small periodic cell, on an ideal slab, and a missing molecule repeats in every cell. A real layer has a range of gaps, and boundaries and dirt, and can spread aside to make room. A co-reactant can also change it, as by hydrolysing a silane's remaining ligands. So these numbers don't say whether a real film grows. No barrier in a layer has been checked against a measurement. Forty cases on layers were searched again, from another seed and with twice the effort. In r²SCAN+rVV10, 76 bound states moved by 0.06 eV on average (5% of the binding), and three were lower by 0.2 to 0.9 eV. 126 reactions' tops moved by 0.15 eV (13% of their mean distance from the gas's level): 12 were lower by 0.2 to 1.3 eV, and 14 higher by 0.2 to 1.0. So the fastest rate at 250 °C moved over a hundredfold on 17 of 75 faces. Both searches share their potentials and their rules for sites, and can miss the same path. These are calculated steps on ideal slabs, and no forecast of whether or where a film grows, even where the methods agree. A rule that we built on such steps called 22 of 50 published cases of selective deposition rightly (44%), where always saying “no selectivity” gets 25."], "members": [{"member": "amorphous HfO₂ with 6.7 OH per nm²", "note": "[C₄H₉S]* + ZrCp(NMe₂)₃ → NMe₂* + [C₄H₉S]Zr(C₅H₅)(NMe₂)₂, where the inhibitor's group is in square brackets. Its top is a constrained structure, and no saddle. Somewhere on its path other bonds changed too, or an inhibitor was pushed up.", "r²SCAN+rVV10": 0.39, "rev-vdW-DF2": 0.67, "optB88-vdW": 0.22, "HSE06-D3(BJ)": 0.5, "ωB97M-V": 0.06}]}, {"quantity": "the whole precursor's adsorption energy on the layer with one molecule missing, in eV", "methods_and_checks": ["Plane-wave PAW DFT on slabs in the DFT code. Learned potentials proposed the structures, r²SCAN+rVV10 converged them, and any other method is a single point on those. Energies have no zero-point terms. Each member has the fastest of its searched reactions, by transition-state theory at 250 °C and 10 Pa, so the sort can change along the series. A product can fall back until its by-product leaves, or until a further step uses it up, which is assumed to take a second. An H atom that splits off an arriving molecule on a metal is assumed not to return. The layer is one packing in a small periodic cell, on an ideal slab, and a missing molecule repeats in every cell. A real layer has a range of gaps, and boundaries and dirt, and can spread aside to make room. A co-reactant can also change it, as by hydrolysing a silane's remaining ligands. So these numbers don't say whether a real film grows. No barrier in a layer has been checked against a measurement. Forty cases on layers were searched again, from another seed and with twice the effort. In r²SCAN+rVV10, 76 bound states moved by 0.06 eV on average (5% of the binding), and three were lower by 0.2 to 0.9 eV. 126 reactions' tops moved by 0.15 eV (13% of their mean distance from the gas's level): 12 were lower by 0.2 to 1.3 eV, and 14 higher by 0.2 to 1.0. So the fastest rate at 250 °C moved over a hundredfold on 17 of 75 faces. Both searches share their potentials and their rules for sites, and can miss the same path. These are calculated steps on ideal slabs, and no forecast of whether or where a film grows, even where the methods agree. A rule that we built on such steps called 22 of 50 published cases of selective deposition rightly (44%), where always saying “no selectivity” gets 25."], "members": [{"member": "amorphous HfO₂ with 6.7 OH per nm²", "r²SCAN+rVV10": -1.01, "rev-vdW-DF2": -0.91, "optB88-vdW": -1.28, "HSE06-D3(BJ)": -1.07, "ωB97M-V": -1.13}]}, {"quantity": "the energy of the fastest reaction's top on the layer with one molecule missing, from the reactants, in eV", "methods_and_checks": ["Plane-wave PAW DFT on slabs in the DFT code. Learned potentials proposed the structures, r²SCAN+rVV10 converged them, and any other method is a single point on those. Energies have no zero-point terms. Each member has the fastest of its searched reactions, by transition-state theory at 250 °C and 10 Pa, so the sort can change along the series. A product can fall back until its by-product leaves, or until a further step uses it up, which is assumed to take a second. An H atom that splits off an arriving molecule on a metal is assumed not to return. The layer is one packing in a small periodic cell, on an ideal slab, and a missing molecule repeats in every cell. A real layer has a range of gaps, and boundaries and dirt, and can spread aside to make room. A co-reactant can also change it, as by hydrolysing a silane's remaining ligands. So these numbers don't say whether a real film grows. No barrier in a layer has been checked against a measurement. Forty cases on layers were searched again, from another seed and with twice the effort. In r²SCAN+rVV10, 76 bound states moved by 0.06 eV on average (5% of the binding), and three were lower by 0.2 to 0.9 eV. 126 reactions' tops moved by 0.15 eV (13% of their mean distance from the gas's level): 12 were lower by 0.2 to 1.3 eV, and 14 higher by 0.2 to 1.0. So the fastest rate at 250 °C moved over a hundredfold on 17 of 75 faces. Both searches share their potentials and their rules for sites, and can miss the same path. These are calculated steps on ideal slabs, and no forecast of whether or where a film grows, even where the methods agree. A rule that we built on such steps called 22 of 50 published cases of selective deposition rightly (44%), where always saying “no selectivity” gets 25."], "members": [{"member": "amorphous HfO₂ with 6.7 OH per nm²", "note": "O–H* + ZrCp(NMe₂)₃ → O–Zr(C₅H₅)(NMe₂)₂* + HNMe₂.", "r²SCAN+rVV10": -0.61, "rev-vdW-DF2": -0.43, "optB88-vdW": -0.82, "HSE06-D3(BJ)": -0.62, "ωB97M-V": -0.71}]}]}